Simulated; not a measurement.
{"material": "Pna2₁ CdP₂(100) on R-3c Al₂O₃(11-23)", "family": "junctions of semiconductors and insulators", "design": {"substrate": "Al2O3", "film": "CdP2", "fit": 1}, "method": "One abrupt interface between two stoichiometric slabs in vacuum, at 0 K, with the film strained to the substrate. Each crystal was relaxed beforehand in r²SCAN+rVV10 in VASP. The learned potential PET-MAD ranked its faces and endings, and with D3 chose the arrangement, and but for a ferromagnet set the film's thinning and inner displacements and each slab's far face, which DFT holds as they are. r²SCAN+rVV10 in our DFT code (PAW, 480 eV, dipole correction) relaxed up to 6 Å on each side of the interface, and the same atoms of each slab alone, for up to three pairs of endings. The values are those of the pair with the highest work of separation less what its two cuts cost in the potential. Band edges are those of the unstrained bulk crystals in HSE06, plus any spin–orbit shift from r²SCAN in VASP, lined up by the atoms' potentials in each slab's middle, and followed to the interface along any field there.", "check_against_measurements": {"summary": "The valence offsets were compared with published measurements on 103 pairs, whatever face was measured, and the conduction offsets on 40, many of them derived from measured gaps. They were 0.91 and 0.93 eV off (root mean square). Half of the valence offsets were within 0.38 eV, but 19 missed by over 1 eV, and the worst by 3.9 eV. Sorted afterwards, those with a face that is said to be made neutral by a partly filled plane, or with a warning of a field, did no better than predicting no change, and those with a gap of over 6 eV were about 1.2 eV off. The work and the dipole are unchecked. About a fifth of the library was added after this comparison: most of its magnets, ordered alloys and semimetals, every crystal of over 24 atoms, and those with Pr, Nd or a noble gas.", "properties": {"valence offset": {"bar": "missed, with a mean error in a change of 0.92 eV, against a bar of 0.35 and 1.76 for predicting no change", "least_change_taken_as_resolved": "0.95 eV"}, "conduction offset": {"bar": "missed, with a mean error in a change of 0.70 eV, against a bar of 0.35 and 1.42 for predicting no change", "least_change_taken_as_resolved": "0.95 eV"}}}, "known_limit": "An outer plane is only partly filled on Al₂O₃(11-23) (which keeps Al of a plane of Al₂). Such a face's bare levels may be far from a real surface's, and so may the line-up where the crystals hardly bond. The comparison with measurements didn't count these among its partly filled polar planes. Our DFT code often warns that a k-mesh, which is shifted off Γ, lacks the crystal's symmetry. For 107 bulk crystals with that warning, the HSE06 gaps were within 0.1 eV of VASP's. Its effect on the slabs is untested.", "warnings": ["Nothing tests whether the two crystals would react, or whether this interface could be grown. Other faces, endings or oxygen contents can give very different values."], "caution": "Some of these results are doubtful; see the notes after them.", "substrate": {"formula": "Al2O3", "space_group": "R-3c", "lattice_lengths_A": [4.749, 4.749, 12.952], "face": "(11-23)", "cells_in_the_ending": 1, "outer_planes_before_relaxing": "Al, AlO₃ at 0.8 Å, AlO₃ at 1.1 Å, Al₂ at 2.0 Å", "hse06_gap_eV": 8.2, "spin_orbit_coupling_included": false, "bare_ionisation_energy_eV": 7.59, "bare_electron_affinity_eV": -0.61}, "film": {"formula": "CdP2", "space_group": "Pna2_1", "lattice_lengths_A": [9.919, 5.402, 5.17], "face": "(100)", "cells_in_the_ending": 1, "outer_planes_before_relaxing": "Cd, P at 0.3 Å, P₂ at 1.5 Å, P at 2.7 Å", "hse06_gap_eV": 2.12, "spin_orbit_coupling_included": true, "bare_ionisation_energy_eV": 4.97, "bare_electron_affinity_eV": 2.85}, "fit": "3 cells of CdP₂(100) on 2 of Al₂O₃(11-23), with [001] along [01-1-1], in 81.1 Å² and 232 atoms; the film is strained by +0.6% and −3.9% in the plane and +1.7% along its normal", "values": {"valence_offset_eV": 2.99, "conduction_offset_eV": -3.09, "work_of_separation_J_per_m2": 0.98, "shortest_distance_across_A": 2.24, "interface_dipole_eV": 0.37, "alignment": "straddling (type I), with the lower conduction edge in CdP₂ and the higher valence edge in CdP₂"}, "standard_errors": {}, "definitions": {"valence_offset_eV": "The film's valence edge less the substrate's.", "conduction_offset_eV": "The film's conduction edge less the substrate's.", "work_of_separation_J_per_m2": "The energy to part the interface into two relaxed slabs, with the film still strained.", "shortest_distance_across_A": "The shortest distance between an atom of the substrate and one of the film.", "interface_dipole_eV": "How far joining raises the film's levels against the substrate's, from where a common vacuum level puts them."}, "search": ["the learned potential PET-MAD, with D3's dispersion, relaxed 32 placings, and has a work of separation of 0.96 J/m² for this one", "Al₂O₃ ends, before relaxing and in one cell of its face, in Al, AlO₃ at 0.8 Å, AlO₃ at 1.1 Å, Al₂ at 2.0 Å", "CdP₂ ends, before relaxing and in one cell of its face, in Cd, P at 0.3 Å, P₂ at 1.5 Å, P at 2.7 Å"], "other_endings": [], "bonding": "shortest distance across 2.24 Å (Cd–O, the film's atom first); contacts within 1.17 times their covalent radii and 0.7 Å of both atoms' shortest: Cd–O 3.7 per nm² at 2.24–2.32 Å, P–Al 2.5 per nm² at 2.42–2.51 Å, Cd–Al 1.2 per nm² at 2.98 Å", "structure": {"cell_A": [[5.115, 0.0, 0.0], [-0.705, 15.849, 0.0], [0.0, 0.0, 50.4]], "symbols": "Al O Al O O Al O O O Al Al O O O Al Al O O O Al Al O O O Al Al O O O Al Al O O O Al Al O O O Al Al O O O Al Al O O O Al Al O Al O O Al O O O Al Al O O O Al Al O O O Al Al O O O Al Al O O O Al Al O Al O O Al O O O Al Al O O O Al Al O O O Al Al O O O Al Al O O O Al Al O O O Al Al O O O Al Al O O O Al Al O O O Al Al O Al O O Al O O O Al Al O O O Al Al O O O Al Al O O O Al Al O O O Al Cd P P P P Cd Cd P P P P Cd Cd P P P P Cd Cd P P P P Cd Cd P P P P Cd Cd P P P P Cd Cd P P P P Cd Cd P P P P Cd Cd P P P P Cd Cd P P P P Cd Cd P P P P Cd Cd P P P P Cd", "substrate_atoms": 160, "positions_from_the_learned_potential_A": [[4.42, 0.34, 7.58], [2.74, 0.62, 7.59], [2.48, 4.96, 7.93], [3.43, 3.36, 7.75], [4.1, 5.74, 7.77], [2.05, 2.3, 8.07], [1.08, 3.88, 7.86], [0.41, 1.46, 8.09], [1.6, 6.6, 8.01], [4.78, 6.99, 8.79], [4.71, 4.22, 8.76], [2.78, 4.92, 9.76], [3.49, 7.65, 9.9], [2.01, 2.16, 9.92], [0.25, 1.39, 9.95], [2.02, 6.52, 10.14], [3.9, 0.23, 10.02], [0.28, 5.72, 10.06], [4.57, 3.01, 10.23], [2.79, 3.53, 10.9], [2.47, 0.74, 11.13], [0.64, 1.24, 11.8], [1.32, 4.02, 11.95], [2.0, 6.44, 11.95], [0.21, 5.63, 11.95], [-0.12, 2.88, 12.19], [3.88, 4.5, 12.19], [3.21, 2.07, 12.19], [4.56, 7.27, 12.36], [2.77, 7.77, 13.0], [2.44, 5.01, 13.23], [0.65, 5.51, 13.87], [4.23, 0.36, 14.03], [4.91, 2.79, 14.03], [3.12, 1.98, 14.04], [-0.12, 7.15, 14.27], [1.68, 0.84, 14.27], [3.21, 6.34, 14.27], [2.35, 3.61, 14.44], [0.56, 4.11, 15.08], [0.23, 1.36, 15.31], [3.56, 1.86, 15.95], [4.23, 4.63, 16.12], [-0.21, 7.06, 16.12], [3.12, 6.25, 16.12], [2.79, 3.49, 16.35], [1.68, 5.11, 16.35], [1.0, 2.68, 16.35], [2.35, 7.88, 16.52], [3.47, 0.46, 17.16], [0.23, 5.63, 17.39], [3.56, 6.12, 18.03], [0.91, 2.59, 18.2], [2.03, 0.97, 18.2], [2.7, 3.4, 18.2], [2.8, 7.77, 18.45], [4.59, 1.45, 18.45], [1.01, 6.94, 18.41], [0.16, 4.23, 18.61], [3.46, 4.73, 19.24], [3.13, 1.95, 19.49], [1.38, 2.47, 20.18], [2.01, 5.26, 20.31], [2.68, 7.69, 20.32], [0.93, 6.86, 20.22], [0.58, 4.1, 20.5], [4.58, 5.74, 20.51], [3.9, 3.3, 20.47], [3.07, 0.53, 20.69], [1.28, 1.15, 21.53], [3.17, 6.27, 21.59], [1.38, 6.78, 22.33], [4.9, 1.57, 22.37], [0.35, 4.06, 22.33], [3.87, 3.19, 22.28], [3.56, 0.41, 22.51], [2.55, 2.02, 22.78], [3.95, 7.61, 22.56], [2.95, 4.79, 22.82], [1.24, 5.23, 23.21], [1.51, 8.26, 7.58], [-0.17, 8.54, 7.59], [-0.43, 12.88, 7.93], [0.52, 11.28, 7.75], [1.19, 13.66, 7.77], [4.25, 10.22, 8.07], [3.28, 11.81, 7.86], [2.61, 9.39, 8.09], [3.8, 14.53, 8.01], [1.87, 14.92, 8.79], [1.8, 12.15, 8.76], [-0.13, 12.84, 9.76], [0.58, 15.57, 9.9], [4.21, 10.09, 9.92], [2.46, 9.31, 9.95], [4.23, 14.44, 10.14], [0.99, 8.16, 10.02], [2.49, 13.64, 10.06], [1.66, 10.93, 10.23], [-0.12, 11.45, 10.9], [4.67, 8.66, 11.13], [2.84, 9.16, 11.8], [3.53, 11.94, 11.95], [4.2, 14.37, 11.95], [2.41, 13.56, 11.95], [2.09, 10.8, 12.19], [0.97, 12.42, 12.19], [0.3, 9.99, 12.19], [1.65, 15.19, 12.36], [-0.14, 15.69, 13.0], [-0.47, 12.94, 13.23], [2.85, 13.44, 13.87], [1.32, 8.29, 14.03], [2.0, 10.71, 14.03], [0.21, 9.9, 14.04], [2.09, 15.07, 14.27], [3.88, 8.77, 14.27], [0.3, 14.26, 14.27], [4.56, 11.54, 14.44], [2.77, 12.04, 15.08], [2.44, 9.28, 15.31], [0.65, 9.78, 15.95], [1.32, 12.55, 16.12], [2.0, 14.98, 16.12], [0.21, 14.17, 16.12], [-0.12, 11.42, 16.35], [3.88, 13.03, 16.35], [3.21, 10.61, 16.35], [-0.56, 15.81, 16.52], [0.56, 8.38, 17.16], [2.44, 13.55, 17.39], [0.65, 14.05, 18.03], [3.12, 10.52, 18.2], [4.23, 8.9, 18.2], [-0.21, 11.33, 18.2], [-0.11, 15.69, 18.47], [1.68, 9.38, 18.42], [3.22, 14.88, 18.42], [2.36, 12.16, 18.59], [0.56, 12.65, 19.24], [0.22, 9.88, 19.46], [3.55, 10.39, 20.13], [4.24, 13.18, 20.31], [-0.21, 15.59, 20.36], [3.15, 14.76, 20.23], [2.79, 12.03, 20.48], [1.7, 13.66, 20.49], [1.01, 11.2, 20.48], [0.17, 8.47, 20.61], [3.41, 9.12, 21.48], [0.32, 14.19, 21.6], [3.66, 14.57, 22.49], [1.97, 9.43, 22.54], [2.65, 11.9, 22.28], [1.0, 11.07, 22.31], [0.51, 8.4, 22.4], [-0.41, 9.96, 22.63], [1.15, 15.46, 22.64], [0.28, 12.72, 22.74], [3.71, 12.86, 23.21], [0.42, 5.36, 42.6], [2.18, 3.55, 42.82], [1.08, 2.25, 41.49], [3.48, 4.59, 41.37], [4.58, 3.09, 40.25], [2.85, 1.25, 39.89], [0.18, 3.85, 37.96], [1.91, 5.73, 37.62], [1.08, 1.94, 36.48], [3.46, 4.78, 36.39], [4.68, 1.01, 35.22], [2.85, 2.82, 34.84], [0.17, 5.47, 32.97], [2.01, 3.65, 32.59], [1.02, 2.15, 31.41], [3.52, 4.59, 31.33], [4.58, 3.09, 30.18], [2.85, 1.22, 29.84], [0.35, 3.99, 27.99], [2.2, 5.74, 27.46], [0.92, 1.92, 26.54], [3.72, 4.7, 26.24], [4.68, 0.74, 25.26], [2.77, 2.59, 25.0], [0.65, 0.08, 42.6], [1.71, 14.12, 42.82], [0.61, 12.82, 41.49], [3.01, 15.16, 41.37], [4.11, 13.66, 40.25], [2.38, 11.81, 39.89], [-0.29, 14.42, 37.96], [2.14, 0.45, 37.62], [0.61, 12.51, 36.48], [2.99, 15.35, 36.39], [4.21, 11.57, 35.22], [2.38, 13.38, 34.84], [0.41, 0.19, 32.97], [1.54, 14.22, 32.59], [0.55, 12.71, 31.41], [3.05, 15.16, 31.33], [4.11, 13.66, 30.18], [2.38, 11.78, 29.84], [-0.33, 14.42, 27.97], [2.03, 0.47, 27.68], [0.57, 12.67, 26.37], [2.8, 15.25, 26.47], [3.79, 12.15, 25.48], [0.88, 14.79, 24.74], [0.18, 10.64, 42.6], [1.94, 8.84, 42.82], [0.85, 7.54, 41.49], [3.24, 9.87, 41.37], [4.34, 8.38, 40.25], [2.62, 6.53, 39.89], [-0.06, 9.14, 37.96], [1.67, 11.01, 37.62], [0.85, 7.23, 36.48], [3.23, 10.07, 36.39], [4.45, 6.29, 35.22], [2.61, 8.1, 34.84], [-0.06, 10.75, 32.97], [1.77, 8.93, 32.59], [0.79, 7.43, 31.41], [3.29, 9.87, 31.33], [4.34, 8.38, 30.18], [2.62, 6.5, 29.84], [-0.18, 9.13, 27.75], [1.51, 11.03, 27.48], [1.13, 7.24, 26.3], [3.13, 10.24, 26.15], [-0.22, 6.11, 25.03], [3.02, 8.17, 24.57]], "relaxed_positions_A": [[4.42, 0.34, 7.58], [2.74, 0.62, 7.59], [2.48, 4.96, 7.93], [3.43, 3.36, 7.75], [4.1, 5.74, 7.77], [2.05, 2.3, 8.07], [1.08, 3.88, 7.86], [0.41, 1.46, 8.09], [1.6, 6.6, 8.01], [4.78, 6.99, 8.79], [4.71, 4.22, 8.76], [2.78, 4.92, 9.76], [3.49, 7.65, 9.9], [2.01, 2.16, 9.92], [0.25, 1.39, 9.95], [2.02, 6.52, 10.14], [3.9, 0.23, 10.02], [0.28, 5.72, 10.06], [4.57, 3.01, 10.23], [2.79, 3.53, 10.9], [2.47, 0.74, 11.13], [0.64, 1.24, 11.8], [1.32, 4.02, 11.95], [2.0, 6.44, 11.95], [0.21, 5.63, 11.95], [-0.12, 2.88, 12.19], [3.88, 4.5, 12.19], [3.21, 2.07, 12.19], [4.56, 7.27, 12.36], [2.77, 7.77, 13.0], [2.44, 5.01, 13.23], [0.65, 5.51, 13.87], [4.23, 0.36, 14.03], [4.91, 2.79, 14.03], [3.12, 1.98, 14.04], [-0.12, 7.15, 14.27], [1.68, 0.84, 14.27], [3.21, 6.34, 14.27], [2.35, 3.61, 14.44], [0.56, 4.11, 15.08], [0.23, 1.36, 15.31], [3.56, 1.86, 15.95], [4.23, 4.63, 16.12], [-0.21, 7.06, 16.12], [3.12, 6.25, 16.12], [2.79, 3.49, 16.35], [1.68, 5.11, 16.35], [1.0, 2.68, 16.35], [2.35, 7.88, 16.52], [3.47, 0.46, 17.16], [0.23, 5.63, 17.39], [3.56, 6.12, 18.03], [0.91, 2.59, 18.2], [2.03, 0.97, 18.2], [2.7, 3.4, 18.2], [2.8, 7.77, 18.45], [4.59, 1.45, 18.45], [1.01, 6.94, 18.41], [0.16, 4.23, 18.61], [3.46, 4.73, 19.24], [3.13, 1.95, 19.48], [1.38, 2.46, 20.18], [2.01, 5.26, 20.31], [2.68, 7.69, 20.32], [0.93, 6.85, 20.22], [0.58, 4.1, 20.5], [4.58, 5.74, 20.51], [3.9, 3.3, 20.47], [3.07, 0.54, 20.69], [1.27, 1.16, 21.54], [3.17, 6.27, 21.6], [1.36, 6.77, 22.32], [4.89, 1.57, 22.38], [0.35, 4.05, 22.33], [3.87, 3.19, 22.29], [3.55, 0.42, 22.5], [2.55, 2.03, 22.78], [3.93, 7.61, 22.58], [2.95, 4.8, 22.82], [1.24, 5.22, 23.22], [1.51, 8.26, 7.58], [-0.17, 8.54, 7.59], [-0.43, 12.88, 7.93], [0.52, 11.28, 7.75], [1.19, 13.66, 7.77], [4.25, 10.22, 8.07], [3.28, 11.81, 7.86], [2.61, 9.39, 8.09], [3.8, 14.53, 8.01], [1.87, 14.92, 8.79], [1.8, 12.15, 8.76], [-0.13, 12.84, 9.76], [0.58, 15.57, 9.9], [4.21, 10.09, 9.92], [2.46, 9.31, 9.95], [4.23, 14.44, 10.14], [0.99, 8.16, 10.02], [2.49, 13.64, 10.06], [1.66, 10.93, 10.23], [-0.12, 11.45, 10.9], [4.67, 8.66, 11.13], [2.84, 9.16, 11.8], [3.53, 11.94, 11.95], [4.2, 14.37, 11.95], [2.41, 13.56, 11.95], [2.09, 10.8, 12.19], [0.97, 12.42, 12.19], [0.3, 9.99, 12.19], [1.65, 15.19, 12.36], [-0.14, 15.69, 13.0], [-0.47, 12.94, 13.23], [2.85, 13.44, 13.87], [1.32, 8.29, 14.03], [2.0, 10.71, 14.03], [0.21, 9.9, 14.04], [2.09, 15.07, 14.27], [3.88, 8.77, 14.27], [0.3, 14.26, 14.27], [4.56, 11.54, 14.44], [2.77, 12.04, 15.08], [2.44, 9.28, 15.31], [0.65, 9.78, 15.95], [1.32, 12.55, 16.12], [2.0, 14.98, 16.12], [0.21, 14.17, 16.12], [-0.12, 11.42, 16.35], [3.88, 13.03, 16.35], [3.21, 10.61, 16.35], [-0.56, 15.81, 16.52], [0.56, 8.38, 17.16], [2.44, 13.55, 17.39], [0.65, 14.05, 18.03], [3.12, 10.52, 18.2], [4.23, 8.9, 18.2], [-0.21, 11.33, 18.2], [-0.11, 15.69, 18.47], [1.68, 9.38, 18.42], [3.22, 14.88, 18.42], [2.36, 12.16, 18.59], [0.56, 12.65, 19.24], [0.22, 9.88, 19.47], [3.54, 10.39, 20.12], [4.23, 13.18, 20.3], [-0.21, 15.6, 20.36], [3.15, 14.77, 20.24], [2.78, 12.03, 20.49], [1.7, 13.67, 20.49], [1.01, 11.2, 20.48], [0.17, 8.45, 20.6], [3.39, 9.11, 21.48], [0.32, 14.2, 21.58], [3.64, 14.59, 22.45], [1.95, 9.43, 22.55], [2.63, 11.91, 22.3], [0.98, 11.08, 22.33], [0.49, 8.4, 22.39], [-0.43, 9.96, 22.56], [1.14, 15.46, 22.65], [0.27, 12.75, 22.71], [3.7, 12.89, 23.22], [0.52, 5.41, 42.67], [2.28, 3.6, 42.89], [1.18, 2.3, 41.55], [3.58, 4.64, 41.44], [4.68, 3.14, 40.32], [2.95, 1.3, 39.96], [0.28, 3.9, 38.03], [2.01, 5.78, 37.68], [1.18, 1.99, 36.54], [3.56, 4.83, 36.46], [4.78, 1.06, 35.28], [2.95, 2.87, 34.9], [0.27, 5.52, 33.03], [2.11, 3.7, 32.65], [1.12, 2.2, 31.47], [3.62, 4.64, 31.39], [4.68, 3.14, 30.25], [2.95, 1.27, 29.9], [0.41, 4.02, 28.02], [2.25, 5.78, 27.5], [0.98, 1.92, 26.58], [3.75, 4.7, 26.29], [4.73, 0.76, 25.3], [2.8, 2.61, 25.01], [0.75, 0.13, 42.67], [1.81, 14.17, 42.89], [0.71, 12.87, 41.55], [3.11, 15.2, 41.44], [4.21, 13.71, 40.32], [2.48, 11.86, 39.96], [-0.19, 14.47, 38.03], [2.24, 0.5, 37.68], [0.71, 12.56, 36.54], [3.09, 15.4, 36.46], [4.31, 11.62, 35.28], [2.48, 13.43, 34.9], [0.51, 0.24, 33.03], [1.64, 14.27, 32.65], [0.65, 12.76, 31.47], [3.15, 15.21, 31.39], [4.21, 13.71, 30.25], [2.48, 11.83, 29.9], [-0.37, 14.41, 27.97], [2.07, 0.45, 27.74], [0.56, 12.66, 26.42], [2.81, 15.26, 26.47], [4.35, 11.58, 25.15], [0.87, 14.71, 24.75], [0.28, 10.69, 42.67], [2.04, 8.89, 42.89], [0.95, 7.59, 41.55], [3.34, 9.92, 41.44], [4.44, 8.43, 40.32], [2.72, 6.58, 39.96], [0.04, 9.19, 38.03], [1.77, 11.06, 37.68], [0.95, 7.28, 36.54], [3.33, 10.12, 36.46], [4.55, 6.34, 35.28], [2.71, 8.15, 34.9], [0.04, 10.8, 33.03], [1.87, 8.98, 32.65], [0.89, 7.48, 31.47], [3.39, 9.92, 31.39], [4.44, 8.43, 30.25], [2.72, 6.55, 29.9], [-0.02, 9.2, 27.81], [1.69, 11.15, 27.54], [1.15, 7.24, 26.3], [3.21, 10.18, 26.27], [-0.21, 6.11, 25.05], [3.0, 8.23, 24.57]], "largest_force_eV_per_A": 0.033}, "notes_on_the_results": {"warnings": ["The interface has rearranged, moving an atom of Cd in CdP₂ by 2.1 Å. The work includes that, and another search could end elsewhere."]}, "run_times": ["structure search with the learned potential PET-MAD and D3 (232 atoms): 600 s on 16 vCPUs (AMD EPYC).", "r²SCAN+rVV10 potentials and edges of a bulk crystal in our DFT code, 2 runs (10 to 12 atoms): 7 to 8 s each on 16 vCPUs (AMD EPYC).", "HSE06 band edges of a bulk crystal in our DFT code, 2 runs (10 to 12 atoms): 13 to 20 s each on 16 vCPUs (AMD EPYC, Intel Xeon).", "r²SCAN+rVV10 relaxation of a slab in our DFT code, 3 runs (72 to 232 atoms): 60 to 845 s each on 16 vCPUs (AMD EPYC).", "r²SCAN+rVV10 single point of a slab in our DFT code, 3 runs (72 to 232 atoms): 28 to 217 s each on 16 vCPUs (AMD EPYC, Intel Xeon)."]}